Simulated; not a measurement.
{"formula": "Y5PTe4", "space_group": "I4/mmm", "property": "Bader charges", "method": {"name": "r²SCAN+rVV10, with Bader's analysis of the density", "program": "our DFT code", "known_error": "In our tests on over 100 crystals, our DFT code's and VASP's mean charges of an element differed by 0.01 e in the median, and by about 0.3 e at most, in perchlorates, where our DFT code's match a calculation with all the electrons."}, "notes": ["Sites are numbered by element in the order of the structure's list, and are given only where an element's atoms differ by 0.05 e or more.", "A Bader charge is not an oxidation state: in a salt it's usually smaller, and in an alloy it also counts how the atoms share the space.", "Our own script averages the atoms' charges, and gives any maximum of the density on a bond between two like atoms of a non-metal or metalloid to those atoms.", "Electrons between the atoms, as in an electride, count as an atom's unless the density has a maximum there.", "The values leave out spin–orbit coupling."], "structure": {"cell": {"a": 4.217, "c": 31.157}, "sites": [["Y", "2a", 0, 0, 0], ["Y", "4e", 0, 0, 0.211], ["Y", "4e", 0, 0, 0.4143], ["P", "2b", 0, 0, 0.5], ["Te", "4e", 0, 0, 0.102], ["Te", "4e", 0, 0, 0.3098]], "relaxed_in": "r²SCAN+rVV10", "starting_structure": "a guess, made by putting other elements into a known structure and scaling its cell"}, "values": {"mean_charges_e": {"Y": 1.64, "P": -2.11, "Te": -1.53}, "charges_of_unlike_sites_e": {"Y1": 1.75, "Y2": 1.55, "Y3": 1.69, "Te1": -1.47, "Te2": -1.59}, "mean_basin_volumes_Å3": {"Y": 17.1, "P": 34.1, "Te": 39.4}}, "ground_state": {"method": "r²SCAN+rVV10", "program": "our DFT code", "energy_above_hull_meV_per_atom": 47, "magnetic_order": "none"}, "run_times": {"this_property": ["Our DFT code, r²SCAN+rVV10 single point with Bader charges (10 atoms, 324 k-points): 27 s on 4 vCPUs (AMD EPYC)."]}}